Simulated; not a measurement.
{"title": "Electromigration barriers: the Mo vacancy in Mo5Si3", "crystal": {"formula": "Mo5Si3", "structure": "W5Si3 type", "space group": "I4/mcm (140)", "r²SCAN conventional cell's edges in Å, and its angles": [9.641, 9.641, 4.894, 90.0, 90.0, 90.0]}, "method": "Plane-wave PAW DFT in our DFT code, in a periodic cell of 128 sites, at the perfect crystal's lattice at 0 K, with no spin–orbit coupling or zero-point energy. The learned potential PET-MAD proposed the starting structures, and gives none of the values. Structures and vibrations are r²SCAN's, without spin, with 0.25 eV of Gaussian smearing and k-points about 0.23 Å⁻¹ apart. Energies are single points on an interpolated mesh that is three times as fine, extrapolated from 0.15 eV of smearing to none, each with a search for lower electronic and magnetic states at 0.33 Å⁻¹. PBEsol and RPBE take those structures, scaled to their own volumes of the crystal. The smooth cutoff's middle is 450 eV in r²SCAN and 360 eV in the others. Each energy is corrected to zero pressure, by r²SCAN's stress and bulk modulus.", "lab_check": "This method missed its lab check. The main method differed from the measured values of 12 energies of vacancies' formation and migration by 12% on average; 5 elements' activation energies of self-diffusion by 3% on average; 5 elements' diffusion coefficients at high temperatures by a factor of 6.9 on average (all too low); 7 tracers' activation energies in compounds by 27% on average (5 too high); and 4 tracers' diffusion coefficients in compounds by a factor of 110 on average (all too low). Those are in Al, Co, Cu, Mo, MoSi2, Ni2Si, Ni3Al, NiAl, TiAl and W, and we found no firm value for Ru, Rh or Ir. Only the compounds' tracers were outside our limits. Compounds were taken as exactly stoichiometric, though a slight excess of one element can move their energies by more than these misses.", "our_tests": "In r²SCAN, in five or six crystals of high symmetry, cells of over twice the size moved 24 single defects' formation energies by 2% on average (0.13 eV at most), and 10 vacancies' barriers by 2% (0.08 eV). One of those cells' 9 searches for an interstitial missed its lowest form, by 0.2 eV. Denser k-points moved such energies by under 1% on average, and prefactors by up to threefold. A second search, on another potential, repeated 20 of 20 defects' barriers, and VASP's single points differed on 13 by under 1% on average (0.04 eV at most). A search can still miss a lower form or route. ", "about": "As this defect travels it carries 1 Mo atom the other way. A migration barrier is the highest saddle of the lowest route found on which the defect advances without end, over the lowest form that has the same atoms, which needn't lie on that route. How much it carries depends on its number too, so the activation energy adds its formation energy, with atoms taken from or given to the bulk. That is an effective energy at 300 °C, with the chemical potentials that the bulk's single defects set at the exact composition. Rates are from classical harmonic transition-state theory, with the forms in equilibrium with each other, and are poor for barriers under about 0.15 eV. All methods use r²SCAN's vibrations of all the free atoms, in which any mode under 1.0 THz counts as that, but for a saddle's unstable one. Diffusion is that of a walk on the listed hops. A hop with no prefactor of its own takes that of r²SCAN's limiting one, and a form with no vibrations of its own takes the entropy of r²SCAN's lowest. The walk's count of parallel paths can be threefold off. The temperatures stand for a working chip, an accelerated test and the hottest step in making its wiring, at zero pressure. The current's force isn't calculated here. Lengths are in Å, volumes in Å³, charges in e and moments in μB. Bader charges are rough, and are left out where the program found their basins unstable.", "search": {"about": "The potential tried hops of near atoms of either element into an empty site, and of two in a chain where one alone fell back. The defect had to stay within about 5 Å across, with at most three further misplaced atoms or empty sites. It sought no saddle over 7 eV. r²SCAN screened the likely hops by single points, and refined the lowest routes by climbing-image elastic bands.", "on the potential": {"forms": 73, "elastic bands": 210}, "in r²SCAN": {"single points": 7, "relaxations": 3, "elastic bands": 5}}, "effective formation energy of its lowest form, eV": {"r²SCAN": 1.12, "PBEsol": 1.16, "RPBE": 1.0, "spread": "0.16 eV, or 15% of their mean size"}, "supercell": [[9.6412, -9.6412, 0.0], [-9.6412, -9.6412, 0.0], [9.6412, 0.0, -9.7875]], "perfect crystal, in r²SCAN": {"Si": {"mean Bader charge": -0.55, "mean Bader volume": 13.82}, "Mo": {"mean Bader charge": 0.33, "mean Bader volume": 14.42}}, "forms, with energies over each method's lowest": [{"form": 1, "energy, eV": {"r²SCAN": 0.0, "PBEsol": 0.0, "RPBE": 0.0}, "in r²SCAN": {"parts": [{"part": "Mo vacancy", "site's multiplicity and symmetry": "4, -42m", "neighbours": {"Mo": "2 at 2.30, 8 at 3.03", "Si": "4 at 2.42"}, "neighbours in the perfect cell": {"Mo": "2 at 2.45, 8 at 3.02", "Si": "4 at 2.59"}, "neighbours' mean Bader charges": {"Mo": 0.33, "Si": -0.47}}], "structure": {"elements, in order": "Si48Mo79", "positions": [[6.4293, -11.2499, -4.8999], [-1.5442, -6.3648, -5.0757], [6.4294, -8.0323, -7.3404], [8.0971, -12.9176, -7.1587], [4.8131, -14.4687, -3.6676], [4.8062, -14.4619, -6.1171], [1.6011, -6.4217, -2.4853], [3.2064, -11.2553, -2.4404], [1.544, -3.2765, -5.0757], [3.2118, -8.0325, -4.8998], [-0.0034, -9.6412, -1.2234], [-0.0068, -9.6487, -3.6676], [6.4295, -1.6088, -4.894], [8.0347, -6.427, -4.8866], [6.4293, -17.6736, -7.3345], [8.0346, -3.2141, -7.348], [4.8281, -4.8137, -3.6676], [4.8348, -4.8206, -6.117], [6.4346, -11.2554, -0.0064], [-1.6025, -6.423, -0.0376], [6.4348, -8.0271, -2.4404], [8.04, -12.8607, -2.4854], [4.8279, -4.8274, -8.5667], [4.8205, -14.4652, -1.2234], [1.6023, -16.0643, -2.4091], [3.2183, -1.6022, -2.4577], [1.6065, -12.8554, -4.8865], [12.853, -8.0324, -4.894], [9.6445, -9.6413, -1.2236], [9.648, -9.6338, -3.6677], [11.2477, -6.427, -7.3479], [12.8529, -11.2498, -7.3346], [1.6023, -3.2182, -0.0377], [3.2064, -8.027, -0.0066], [9.6412, -9.6269, -6.1172], [9.6344, -9.6337, -8.5669], [-3.2182, -11.2435, 0.0109], [-1.6011, -16.063, 0.0385], [-3.2183, -8.0389, -2.4578], [-1.6024, -12.8593, -2.4093], [4.813, -14.4551, -8.5668], [4.8205, -4.8173, -1.2233], [1.5441, -6.3647, -7.1585], [3.2118, -11.2501, -7.3405], [1.6009, -12.8608, 0.0386], [-6.423, -8.0389, 0.0108], [0.0, -9.6556, -6.1174], [0.0068, -9.6488, -8.5669], [2.1554, -10.3833, -4.8931], [12.3085, -13.7349, -7.3534], [5.5886, -12.3072, -7.3342], [8.9142, -11.7942, -4.8807], [10.3679, -11.7943, -7.3538], [7.4864, -10.4093, -7.3341], [6.9736, -13.7351, -4.8806], [4.0786, -12.3066, -4.8931], [4.8205, -9.6412, -6.1115], [-2.6598, -5.5821, -2.4576], [7.4859, -8.8991, -4.8932], [0.7266, -7.4882, -4.8808], [4.0783, -6.9768, -2.4489], [5.5626, -6.9759, -4.893], [2.6676, -5.5473, -4.8804], [2.1562, -8.8988, -2.4488], [-0.7617, -7.4803, -2.4577], [4.8207, -9.6413, -3.6651], [-0.0001, -4.8209, -3.8214], [11.7959, -10.4092, -4.9003], [2.6546, -13.716, -7.3467], [5.5625, -2.6652, -7.3413], [-0.746, -11.8073, -4.8878], [0.746, -11.8073, -7.3469], [7.4859, -0.7421, -7.3413], [6.9866, -4.0746, -4.8878], [4.0526, -2.6658, -4.9001], [9.6412, -4.8205, -6.1172], [14.4618, -9.6412, -6.123], [2.1562, -10.3837, 0.002], [2.6598, -4.0589, -2.4576], [5.5628, -12.3056, -2.4488], [-0.7368, -2.1651, -0.0138], [0.7616, -2.1609, -2.4578], [7.485, -10.3836, -2.449], [-2.6558, -4.084, -0.0136], [4.0781, -12.3056, 0.0021], [-0.0002, -4.8206, -1.3205], [4.8206, -9.6412, -1.2235], [6.9856, -5.5572, -2.4332], [-2.1548, -8.873, -4.9003], [10.3871, -7.4751, -4.8876], [4.076, -16.6216, -2.4482], [5.5888, -16.6166, -4.9002], [2.6547, -15.2078, -4.8876], [2.1598, -18.5377, -2.4481], [8.9046, -7.4762, -2.4332], [-4.8206, -9.6413, -3.6782], [0.0, -14.4619, -3.6397], [6.9865, -5.5665, -7.3466], [7.4849, -8.8989, 0.002], [0.7366, -7.4763, -0.0138], [13.7197, -6.976, -7.3413], [5.5629, -6.9768, 0.002], [2.6555, -5.5572, -0.0138], [11.7966, -8.8989, -7.3414], [8.8953, -7.4751, -7.3467], [14.4618, -9.6411, -8.5693], [9.6412, -4.8206, -8.5947], [-7.4815, -10.3859, 0.0011], [2.6555, -13.7252, -2.4331], [-4.076, -12.302, -2.448], [-0.7616, -11.8021, 0.0107], [0.7368, -11.8061, -2.4332], [-2.1597, -10.3858, -2.4481], [-2.66, -13.7004, 0.0107], [-5.5652, -12.3021, 0.0012], [-0.0003, -14.4617, -1.1265], [-4.8206, -9.6412, -1.2235], [6.9737, -15.1883, -7.3537], [-2.1598, -8.8965, 0.0012], [0.7615, -17.1216, 0.0108], [4.0524, -6.9754, -7.3341], [-4.076, -6.9803, 0.0013], [2.6596, -15.2235, 0.011], [2.1547, -8.8731, -7.3343], [8.9144, -17.1297, -7.3537], [4.8206, -9.6412, -8.5562], [9.6411, -14.4618, -8.4127]]}}}, {"form": 2, "energy, eV": {"r²SCAN": 0.75, "PBEsol": 0.76, "RPBE": 0.76}, "in r²SCAN": {"parts": [{"part": "Mo vacancy", "site's multiplicity and symmetry": "16, m.."}]}}], "hops, with energies likewise": [{"hop": 1, "from form": 1, "to form": 1, "moves": ["Mo goes 2.14 Å along about ⟨001⟩, from Mo's site to Mo's site"], "saddle, eV": {"r²SCAN": 2.11, "PBEsol": 2.05, "RPBE": 1.95}, "r²SCAN Vineyard prefactor from form 1, THz": 220.0}, {"hop": 2, "from form": 2, "to form": 2, "moves": ["Mo goes 2.96 Å, from Mo's site to Mo's site"], "saddle, eV": {"r²SCAN": 3.69, "PBEsol": 3.64, "RPBE": 3.48}}, {"hop": 3, "from form": 1, "to form": 2, "moves": ["Mo goes 3.02 Å, from Mo's site to Mo's site"], "saddle, eV": {"r²SCAN": 3.85, "PBEsol": 3.79, "RPBE": 3.58}}, {"hop": 4, "from form": 2, "to form": 2, "moves": ["Mo goes 3.19 Å, from Mo's site to Mo's site"], "saddle, eV": {"r²SCAN": 4.56, "PBEsol": 4.57, "RPBE": 4.28}, "r²SCAN Vineyard prefactor from form 1, THz": 10.0}], "directions": {"in the basal plane": {"the hops in one period of r²SCAN's route, each in some orientation and sense": [4, 3, 3], "limiting hop": {"r²SCAN": 4, "PBEsol": 4, "RPBE": 4}, "migration barrier, eV": {"r²SCAN": 4.56, "PBEsol": 4.57, "RPBE": 4.28, "spread": "0.29 eV, or 6% of their mean size"}, "activation energy, with its formation, eV": {"r²SCAN": 5.68, "PBEsol": 5.73, "RPBE": 5.28, "spread": "0.45 eV, or 8% of their mean size"}, "r²SCAN migration volume": 10.2, "rates": {"r²SCAN unstable mode, i THz": 1.8, "r²SCAN Vineyard prefactor from form 1, in the fixed cell, THz": 10.0, "prefactor with thermal expansion, as used, THz": 680.0, "log10 of the passages over one such saddle each way, per second, over the number of defects in the lowest form": {"100 °C": {"r²SCAN": -46.8, "PBEsol": -46.9, "RPBE": -43.0, "spread": 3.9}, "300 °C": {"r²SCAN": -25.3, "PBEsol": -25.4, "RPBE": -22.8, "spread": 2.6}, "400 °C": {"r²SCAN": -19.3, "PBEsol": -19.4, "RPBE": -17.2, "spread": 2.2}}}, "log10 of the defect's own diffusion coefficient at 300 °C, in cm²/s": {"r²SCAN": -39.3, "PBEsol": -39.4, "RPBE": -36.9}, "limiting saddle, in r²SCAN": {"moving atoms": [{"element": "Mo", "off the straight line": 0.39, "neighbours": {"Si": "2 at 2.32, 1 at 2.48", "Mo": "2 at 2.73, 2 at 2.76"}, "Bader charge": 0.11, "Bader volume": 17.2}], "structure": {"elements, in order": "Si48Mo79", "positions": [[6.403, -11.2613, -4.909], [-1.6292, -6.4265, -4.8954], [6.4291, -8.0092, -7.2781], [8.042, -12.8504, -7.3359], [4.8087, -14.4369, -3.6682], [4.7867, -14.4279, -6.1172], [1.6104, -6.4245, -2.4473], [3.1736, -11.2482, -2.4437], [1.6117, -3.2176, -4.8973], [3.1085, -8.1641, -4.8872], [-0.0089, -9.6144, -1.2142], [0.0996, -9.6627, -3.6848], [6.4467, -1.6161, -4.9041], [8.0093, -6.4291, -4.9563], [6.4266, -17.6532, -7.3389], [8.1639, -3.1085, -7.3472], [4.8186, -4.8204, -3.6789], [4.8208, -4.8209, -6.1172], [6.4244, -11.2516, 0.0005], [-1.5897, -6.4064, 0.015], [6.4065, -8.0515, -2.4617], [8.0253, -12.841, -2.4351], [4.8203, -4.8186, -8.5555], [4.8355, -14.46, -1.2093], [1.6055, -16.0808, -2.422], [3.2172, -1.6127, -2.4666], [1.6151, -13.018, -4.5031], [12.8504, -8.0418, -4.8984], [9.6144, -9.6323, -1.2327], [9.6337, -9.6371, -3.6771], [11.2613, -6.4029, -7.3253], [12.8589, -11.2528, -7.3369], [1.6069, -3.1737, -0.0034], [3.1998, -8.0254, -0.0119], [9.6378, -9.6378, -6.1172], [9.6371, -9.6336, -8.5572], [-3.2016, -11.2467, -0.0249], [-1.6272, -16.0799, 0.0245], [-3.2026, -8.014, -2.4713], [-1.6292, -12.861, -2.4356], [4.7958, -14.4501, -8.5663], [4.8188, -4.8355, -1.2377], [1.6161, -6.4466, -7.3305], [3.3773, -11.2563, -7.7308], [1.6127, -12.8583, 0.0197], [-6.4215, -8.0121, -0.0113], [-0.0389, -9.6022, -6.1171], [0.0215, -9.7408, -8.5495], [12.2992, -13.7191, -7.3269], [5.6177, -12.3119, -7.3608], [8.8984, -11.7979, -4.8954], [10.3808, -11.7959, -7.3321], [7.4775, -10.3604, -7.3417], [6.9654, -13.7083, -4.89], [3.9848, -12.2845, -4.9266], [9.6351, -14.4675, -6.1078], [4.7352, -9.6952, -6.1328], [-2.6622, -5.5481, -2.4469], [7.4667, -8.9015, -4.903], [0.7301, -7.4682, -4.8902], [4.0679, -6.9824, -2.4568], [5.5049, -7.0114, -4.8955], [2.6665, -5.5851, -4.8975], [2.1435, -8.893, -2.3839], [-0.7318, -7.478, -2.4499], [4.7857, -9.6723, -3.6794], [-0.0098, -4.8159, -3.6663], [11.7959, -10.3808, -4.9023], [2.6435, -13.6262, -7.3084], [5.5851, -2.6665, -7.3368], [-0.6967, -11.7789, -4.8463], [1.712, -11.3549, -6.1181], [7.4682, -0.7301, -7.3442], [6.9745, -4.0937, -4.8996], [4.0779, -2.6579, -4.9074], [9.6952, -4.735, -6.1015], [14.4675, -9.635, -6.1266], [2.154, -10.3857, 0.0328], [2.6613, -4.0759, -2.4568], [5.5552, -12.2941, -2.4411], [-0.7484, -2.1434, -0.0631], [0.7445, -2.154, -2.4798], [7.4657, -10.3876, -2.4705], [-2.6589, -4.068, 0.0099], [4.076, -12.3026, 0.0099], [0.0044, -4.8095, -1.2234], [4.8095, -9.6457, -1.2235], [6.9607, -5.5875, -2.4454], [-2.1589, -8.9007, -4.8792], [10.3604, -7.4775, -4.8927], [4.0837, -16.6072, -2.4431], [5.5554, -16.6028, -4.8973], [2.6706, -15.2586, -4.8737], [2.1636, -18.5394, -2.4603], [8.8752, -7.4985, -2.4445], [-4.8202, -9.6403, -3.6835], [-0.0749, -14.5264, -3.6254], [7.0114, -5.5049, -7.3389], [7.478, -8.9094, 0.0031], [0.7464, -7.4657, 0.0236], [13.7082, -6.9654, -7.3444], [5.5481, -6.9791, 0.0], [2.6528, -5.5553, -0.006], [11.7979, -8.8984, -7.3389], [8.9016, -7.4667, -7.3315], [14.4571, -9.6314, -8.568], [9.6723, -4.7855, -8.555], [-7.4969, -10.3291, -0.0945], [2.6758, -13.7376, -2.3684], [-4.0579, -12.2996, -2.485], [-0.7431, -11.8049, 0.0135], [0.6876, -11.7856, -2.352], [-2.1442, -10.3605, -2.4493], [-2.6752, -13.7249, -0.0038], [-5.5448, -12.317, -0.0784], [-0.0172, -14.4851, -1.1927], [-4.7974, -9.6241, -1.2542], [6.9616, -15.1966, -7.3371], [-2.1427, -8.8751, -0.0024], [0.7193, -17.1383, 0.0025], [4.0936, -6.9745, -7.3348], [-4.0538, -6.9607, -0.0015], [2.6584, -15.2245, 0.038], [2.1377, -8.9445, -7.3879], [8.9007, -17.1235, -7.3552], [4.8853, -9.5663, -8.609], [9.6403, -14.4622, -8.5509]]}}}, "along c": {"the hops in one period of r²SCAN's route, each in some orientation and sense": [1, 1], "limiting hop": {"r²SCAN": 1, "PBEsol": 1, "RPBE": 1}, "migration barrier, eV": {"r²SCAN": 2.11, "PBEsol": 2.05, "RPBE": 1.95, "spread": "0.16 eV, or 8% of their mean size"}, "activation energy, with its formation, eV": {"r²SCAN": 3.24, "PBEsol": 3.21, "RPBE": 2.95, "spread": "0.28 eV, or 9% of their mean size"}, "r²SCAN migration volume": -0.4, "rates": {"r²SCAN unstable mode, i THz": 3.8, "r²SCAN Vineyard prefactor from form 1, in the fixed cell, THz": 220.0, "prefactor with thermal expansion, as used, THz": 180.0, "log10 of the passages over one such saddle each way, per second, over the number of defects in the lowest form": {"100 °C": {"r²SCAN": -14.3, "PBEsol": -13.4, "RPBE": -12.1, "spread": 2.2}, "300 °C": {"r²SCAN": -4.3, "PBEsol": -3.8, "RPBE": -2.9, "spread": 1.4}, "400 °C": {"r²SCAN": -1.6, "PBEsol": -1.1, "RPBE": -0.4, "spread": 1.2}}}, "log10 of the defect's own diffusion coefficient at 300 °C, in cm²/s": {"r²SCAN": -19.6, "PBEsol": -19.0, "RPBE": -18.1}, "limiting saddle, in r²SCAN": {"moving atoms": [{"element": "Mo", "off the straight line": 0.0, "neighbours": {"Si": "2 at 2.40, 4 at 3.17", "Mo": "4 at 2.85"}, "Bader charge": 0.35, "Bader volume": 16.8}], "structure": {"elements, in order": "Si48Mo79", "positions": [[6.4125, -11.2331, -4.8937], [-1.6968, -6.5174, -4.8936], [6.4336, -8.0283, -7.356], [8.0765, -12.897, -7.1648], [4.78, -14.4629, -3.6632], [4.7801, -14.4629, -6.1243], [1.5648, -6.3854, -2.6228], [3.2077, -11.2542, -2.4316], [1.6961, -3.1244, -4.8937], [3.2288, -8.0494, -4.8937], [0.0037, -9.6406, -1.2221], [-0.001, -9.6818, -3.6633], [6.4391, -1.6186, -4.8938], [8.0435, -6.4184, -4.8938], [6.4333, -17.6697, -7.3062], [8.0434, -3.2228, -7.3856], [4.8611, -4.8196, -3.6633], [4.8611, -4.8196, -6.1242], [6.4264, -11.247, -0.0177], [-1.5919, -6.4125, -0.0811], [6.4336, -8.0283, -2.4315], [8.0764, -12.897, -2.6226], [4.8199, -4.8243, -8.5654], [4.8212, -14.4582, -1.2221], [1.5978, -16.0597, -2.402], [3.208, -1.6126, -2.4812], [1.5978, -12.8641, -4.8938], [12.8432, -8.0227, -4.8938], [9.6376, -9.6419, -1.2221], [9.6423, -9.6007, -3.6633], [11.239, -6.4184, -7.3856], [12.8492, -11.2538, -7.3062], [1.5919, -3.2288, -0.081], [3.2149, -8.0355, -0.0178], [9.6423, -9.6007, -6.1242], [9.6376, -9.6419, -8.5654], [-3.2149, -11.247, 0.0177], [-1.5918, -16.0537, 0.0812], [-3.2079, -8.0285, -2.4813], [-1.5978, -12.8641, -2.402], [4.8213, -14.4582, -8.5654], [4.8199, -4.8243, -1.2221], [1.5648, -6.3853, -7.1645], [3.2076, -11.2542, -7.356], [1.5918, -12.87, 0.081], [-6.4264, -8.0355, 0.0178], [-0.001, -9.6817, -6.1242], [0.0037, -9.6405, -8.5654], [2.1581, -10.3973, -4.8938], [12.2824, -13.7372, -7.2903], [5.5709, -12.306, -7.3445], [8.8741, -11.7137, -4.8937], [10.3659, -11.8207, -7.2903], [7.4854, -10.3915, -7.3445], [6.8931, -13.6947, -4.8937], [4.0646, -12.3038, -4.8938], [4.8206, -9.6413, -6.1253], [-2.6412, -5.5451, -2.4973], [7.4832, -8.8852, -4.8938], [0.7673, -7.5686, -4.8937], [4.0704, -6.9765, -2.443], [5.5766, -6.9787, -4.8938], [2.7481, -5.5878, -4.8937], [2.1559, -8.891, -2.443], [-0.7245, -7.4618, -2.4973], [4.8206, -9.6413, -3.6622], [-0.0008, -4.8208, -4.8939], [11.7963, -10.3246, -4.8938], [2.6482, -13.7209, -7.3696], [5.5749, -2.6663, -7.357], [-0.7371, -11.8209, -4.8938], [0.741, -11.8136, -7.3696], [7.4869, -0.7543, -7.357], [7.0002, -4.0837, -4.8938], [4.1373, -2.6656, -4.8938], [9.6412, -4.8206, -6.1477], [14.4619, -9.6412, -6.1209], [2.1535, -10.3963, 0.0184], [2.6411, -4.096, -2.4973], [5.5708, -12.306, -2.443], [-0.7538, -2.1658, -0.0294], [0.7246, -2.1795, -2.4973], [7.4854, -10.3915, -2.4431], [-2.6548, -4.0668, -0.0294], [4.0656, -12.3084, 0.0184], [0.0001, -4.8206, -1.4327], [4.8206, -9.6413, -1.22], [6.993, -5.5616, -2.418], [-2.1551, -8.9582, -4.8937], [10.3782, -7.4616, -4.8938], [4.0663, -16.6161, -2.4305], [5.5037, -16.6169, -4.8938], [2.641, -15.1989, -4.8937], [2.1543, -18.5282, -2.4305], [8.9002, -7.4688, -2.4179], [-4.8206, -9.6412, -3.6666], [0.0, -14.4619, -3.6399], [6.993, -5.5616, -7.3696], [7.4877, -8.8863, 0.0184], [0.7538, -7.4754, -0.0295], [13.7075, -6.9749, -7.357], [5.5756, -6.9741, 0.0184], [2.6549, -5.5745, -0.0295], [11.7955, -8.8869, -7.357], [8.9002, -7.4688, -7.3696], [14.4619, -9.6412, -8.5579], [9.6412, -4.8206, -8.6679], [-7.4877, -10.3962, -0.0184], [2.6482, -13.7209, -2.4179], [-4.0663, -12.3076, -2.4306], [-0.7538, -11.8071, 0.0294], [0.741, -11.8137, -2.418], [-2.1543, -10.3956, -2.4305], [-2.6548, -13.7081, 0.0294], [-5.5755, -12.3084, -0.0185], [0.0, -14.4619, -1.1197], [-4.8206, -9.6412, -1.2297], [7.0001, -15.1864, -7.2901], [-2.1535, -8.8863, -0.0184], [0.7538, -17.1166, 0.0295], [4.0704, -6.9765, -7.3444], [-4.0657, -6.9741, -0.0184], [2.6548, -15.2157, 0.0295], [2.1559, -8.891, -7.3444], [8.9167, -17.103, -7.2902], [4.8206, -9.6413, -8.5675], [9.6413, -14.4618, -8.3548]]}}}}, "for reference, copper's vacancy, calculated alike": {"migration barrier, eV": {"r²SCAN": 0.81, "PBEsol": 0.82, "RPBE": 0.69}, "activation energy, with its formation, eV": {"r²SCAN": 1.96, "PBEsol": 2.07, "RPBE": 1.68}}, "doubts": ["Some of these results are doubtful; see the notes after them."], "notes_on_the_results": {"doubts": ["The potential's search left paths untried or unsettled that might be lower in the basal plane."]}, "run_times": ["r²SCAN relaxation of the crystal, and its stresses in each functional, in our DFT code (16 atoms): 428 s on 16 vCPUs (AMD EPYC).", "r²SCAN relaxation in our DFT code, 4 runs (127 to 128 atoms): 9 to 12 s each on one H200.", "r²SCAN single point, with a search for lower electronic states, in our DFT code, 3 runs (127 to 128 atoms): 22 to 23 s each on one H200.", "PBEsol single point, with a search for lower electronic states, in our DFT code, 3 runs (127 to 128 atoms): 13 to 14 s each on one H200.", "RPBE single point, with a search for lower electronic states, in our DFT code, 3 runs (127 to 128 atoms): 14 to 15 s each on one H200.", "r²SCAN vibrations in our DFT code, 3 runs (127 to 128 atoms): 22 to 195 s each on one H200.", "search for forms and paths on a learned potential (127 atoms): 2,354 s on 16 vCPUs (AMD EPYC).", "r²SCAN single points on proposed structures in our DFT code, 2 runs (127 atoms): 12 to 15 s each on one H200.", "r²SCAN climbing-image elastic band in our DFT code, 5 runs (127 atoms): 28 to 45 s each on one H200.", "r²SCAN single point, with a search for lower electronic states, in our DFT code, 4 runs (127 atoms): 412 to 1,436 s each on 16 vCPUs (AMD EPYC, Intel Xeon).", "PBEsol single point, with a search for lower electronic states, in our DFT code, 4 runs (127 atoms): 248 to 1,377 s each on 16 vCPUs (AMD EPYC, Intel Xeon).", "RPBE single point, with a search for lower electronic states, in our DFT code, 4 runs (127 atoms): 184 to 401 s each on 16 vCPUs (AMD EPYC).", "r²SCAN vibrations, for some of the atoms, in our DFT code, 7 runs (127 atoms): 4,419 to 7,404 s each on 16 vCPUs (AMD EPYC, Intel Xeon, Intel Xeon 6975P-C)."]}